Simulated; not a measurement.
{"formula": "Ra2AuInO4", "space_group": "P4/mmm", "property": "effective masses", "method": {"name": "r²SCAN without spin–orbit coupling or phonons, as the bare bands' conductivity masses, averaged over each edge's carriers at 300 K", "program": "The DFT code and BoltzTraP2 26.3.1", "known_error": "In our tests against HSE06 with spin–orbit coupling, r²SCAN's mean masses were 8% off for the electrons of 12 semiconductors and 13% off for the holes of nine, which were mostly too light."}, "notes": ["A carrier's mass is the harmonic mean over directions.", "The distance to the next band is the least at one k-point, among the states within 0.1 eV of the edge.", "Spin–orbit coupling on its heavy atoms can change the masses markedly.", "The remaining notes are on the crystal's structure and ground state.", "Nearly all the compounds of Ra from which the hull is built are copies of like elements' compounds, so a missing competing phase is likelier than usual.", "The gap of an oxide of Zn, Cd, In or tetravalent Sn in r²SCAN is often half the real one."], "values": {"electron_mass_mₑ": 0.28, "electron_masses_by_direction_mₑ": {"in the ab plane": 0.34, "along c": 0.21}, "electron_density_of_states_mass_mₑ": 0.28, "effective_density_of_conduction_states_at_300_K_per_cm3": 3.8e+18, "conduction_bottom_at": "Γ", "distance_to_the_next_conduction_band_eV": 2.62, "hole_mass_mₑ": 3.0, "hole_masses_by_direction_mₑ": {"in the ab plane": 2.1, "along c": 15}, "hole_density_of_states_mass_mₑ": 9.0, "effective_density_of_valence_states_at_300_K_per_cm3": 6.8e+20, "valence_top_at": "M", "distance_to_the_next_valence_band_eV": 0.0}, "structure": {"cell": {"a": 4.221, "c": 8.567}, "sites": [["Ra", "2g", 0, 0, 0.2691], ["Au", "1c", 0.5, 0.5, 0], ["In", "1d", 0.5, 0.5, 0.5], ["O", "2e", 0, 0.5, 0.5], ["O", "2h", 0.5, 0.5, 0.234]], "relaxed_in": "r²SCAN", "starting_structure": "a guess, made by putting other elements into another crystal's structure, with its cell estimated from like compounds, by learned potentials and a fit to DFT's volumes"}, "ground_state": {"method": "r²SCAN", "program": "dft", "energy_above_hull_meV_per_atom": 0, "magnetic_order": "none"}, "notes_on_the_results": {"notes": ["Two bands meet at the valence top, to within 5 meV."]}, "run_times": {"this_property": ["r²SCAN single point with band energies, 2 runs (8 atoms, 64 k-points): 9 s (bands at 50 k-points) and 9 s (bands at 95 k-points) on 4 vCPUs (AMD EPYC).", "r²SCAN single point with band energies, 4 runs (8 atoms, 64 k-points): from 6 s to 15 s (both of those: bands at 320 k-points) on 16 vCPUs, summing to 45 s.", "BoltzTraP2, band interpolation and Boltzmann transport (8 atoms, 4 bands, 622 irreducible k-points): 20 s on 4 vCPUs (AMD EPYC).", "Together these used 15 vCPU-minutes."]}}